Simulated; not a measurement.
{"title": "S dissolved in Mo₂C, between its sites and at its vacancies", "series": ["Light impurities in Mo₂C, at C vacancies", "Light impurities in Mo₂C, at Mo vacancies", "Light impurities in Mo₂C, between the sites", "S in conducting carbides, at vacancies", "S in conducting carbides, between the sites"], "method": "Plane-wave PAW DFT in VASP 6.6.1, in a neutral periodic cell of the ideal crystal, of fixed size, with no spin–orbit coupling. The supercells have no spin, though PBEsol tested the guest's main structures for a moment. The learned potentials PET-OMat-S 1.0 and PET-MAD-S 1.6 proposed structures and shaped the optimiser's steps, and give none of the values. r²SCAN relaxed them with quicker settings: a coarse 2×2×2 k-mesh, a smearing of 0.2 eV, a cutoff of 400 eV, and softer PAW datasets, some with fewer semicore shells. Those also gave the guest's force constants, by central differences with the host held still. Its final energies are single points at 500 eV, with the recommended or harder datasets, on a 5×5×4 mesh in the coarse mesh's density (Harris's energy), extrapolated from a smearing of 0.1 eV to none. For those each structure was given any symmetry that it had within 0.1 Å, and stretched to those datasets' lattice, which was relaxed at 800 eV. r²SCAN+rVV10, PBEsol and RPBE gave single points at those structures on the coarse mesh, stretched to each one's own lattice (for r²SCAN+rVV10 only to first order, by the pressure), and take r²SCAN's correction for the mesh and its force constants. Each relaxed its own gases and elements.", "search": "Each potential relaxed the guest from starts all over the crystal and within 2.8 Å of each vacancy, and shook the lowest forms. Forms with a neighbour of another element in the vacancy, and the guest at that neighbour's site, were also sought. r²SCAN screened the unlike low ones by single points, and relaxed the likeliest. A lower form can be missed, and the guest meets no other defect or guest. Twenty random cases were searched again, harder and from another seed but with the same potentials. They gave no lower interstitial, and one trap that was 0.04 eV lower. ", "definitions": "A solution energy is that of putting one guest atom in the crystal, in the lowest form found, and is positive where that costs energy. It's static unless it has the zero-point energies, of the guest and the gas alone. At a vacancy the guest may take the empty site or lie beside it, and the removed atom joins its own pure element (diamond; body-centred cubic Mo), so those energies are lower in a crystal that is poor in that element, and the sites are not for one equilibrium. A binding energy is that gained when an interstitial guest meets a vacancy that is already there. A solubility is the guests per host atom in equilibrium with 1 bar of each named gas, for an ideal gas and guests that don't meet. Above about −2 it only says how far the guest's activity must fall for the solution to be dilute, and any compound that the guest forms with the host would cap it. Values at a temperature count the guest's own harmonic vibrations and its equivalent places, but not the host's vibrations, expansion, melting or changes of phase, which can be worth a decade or two. A relaxation volume is the defect's swelling of the crystal at a fixed shape: the rise in the cell's pressure times its volume, over the bulk modulus for an even scaling of the perfect crystal. A free crystal's can differ much where the crystal is anisotropic or its atoms shift under pressure, and a small one even in sign. The strain energy is roughly what the even swelling would release, and hasn't been taken off.", "known_errors": "We found no sound measurement for this sort of guest and host, so these values are unchecked. In tests, a still finer mesh moved solution and binding energies by up to 0.07 eV (6%) in eight cases, harder datasets at 600 eV by up to 0.04 eV (1%) in six, and a self-consistent density moved five solution energies by up to 0.03 eV (1%). Seventeen metals' vacancies were within 3% of a second program's. The fine mesh's own correction can be 0.6 eV (20 to 60%), so the other methods, which borrow it, aren't wholly independent. The cell's size wasn't tested. Relaxation volumes come from the coarse mesh, and were up to 12% off for five interstitials, and probably about 20% for copper's vacancy, though one doubtful test gave 50%.", "doubts": ["Some of these results are doubtful; see the notes after them."], "host": {"name": "Mo₂C", "structure": "anti-α-PbO₂ type", "space_group": "Pbcn (60)", "r²SCAN lattice constants, Å": [4.728, 6.056, 5.215], "r²SCAN bulk modulus, under a uniform stretch with no relaxation, GPa": 315, "supercell": "144 sites, about 12 Å or more from their images", "formation energy, eV per atom": {"r²SCAN": -0.17, "r²SCAN+rVV10": -0.17, "PBEsol": -0.2, "RPBE": -0.18}, "r²SCAN mean Bader charges, e": {"Mo": 0.77, "C": -1.54}}, "forms": {"as an interstitial": {"solution energy, eV": {"from S₂ gas": {"static": {"r²SCAN": 2.35, "r²SCAN+rVV10": 2.2, "PBEsol": 1.99, "RPBE": 2.64}, "with zero-point energies": {"r²SCAN": 2.4, "r²SCAN+rVV10": 2.25, "PBEsol": 2.04, "RPBE": 2.69}}, "from H₂S, leaving H₂": {"static": {"r²SCAN": 3.17, "r²SCAN+rVV10": 3.02, "PBEsol": 2.95, "RPBE": 3.41}, "with zero-point energies": {"r²SCAN": 3.11, "r²SCAN+rVV10": 2.95, "PBEsol": 2.89, "RPBE": 3.35}}}, "agreement": "r²SCAN, r²SCAN+rVV10, PBEsol and RPBE put the static solution energy from S₂ gas from 1.99 to 2.64 eV, a spread of 28% of r²SCAN's value.", "log₁₀ of the solubility in this form": {"under S₂": {"100 °C": {"r²SCAN": -37.6, "r²SCAN+rVV10": -35.6, "PBEsol": -32.6, "RPBE": -41.3}, "400 °C": {"r²SCAN": -23.1, "r²SCAN+rVV10": -22.0, "PBEsol": -20.3, "RPBE": -25.1}, "800 °C": {"r²SCAN": -16.3, "r²SCAN+rVV10": -15.6, "PBEsol": -14.6, "RPBE": -17.6}}, "under H₂S and H₂": {"100 °C": {"r²SCAN": -45.5, "r²SCAN+rVV10": -43.5, "PBEsol": -42.6, "RPBE": -48.6}, "400 °C": {"r²SCAN": -26.4, "r²SCAN+rVV10": -25.3, "PBEsol": -24.8, "RPBE": -28.2}, "800 °C": {"r²SCAN": -17.4, "r²SCAN+rVV10": -16.7, "PBEsol": -16.4, "RPBE": -18.5}}}, "r²SCAN's lowest form": {"form": "The guest is on a site of C, 0.02 Å from its centre. An atom of C (3.0 Å from the guest) lies off the sites, or shares one.", "guest's nearest atoms' distances, Å": {"Mo": [2.28, 2.28, 2.28, 2.28, 2.35, 2.35]}, "guest's Bader charge, e": -1.17, "guest's Bader volume, Å³": 13.9, "quanta of the guest's vibrations, meV": [41, 50, 55], "relaxation volume, Å³": 15.2, "strain energy of the fixed cell, eV": 0.13, "atoms around the guest (x y z from it, Å)": "Mo 1.27 -0.01 -1.89; Mo -1.27 -0.01 1.89; Mo 1.17 -1.70 0.97; Mo -1.17 -1.70 -0.97; Mo 1.34 1.64 1.02; Mo -1.34 1.64 -1.02; C 0.00 2.96 0.00; C 0.00 1.49 -2.66; C 0.00 1.49 2.66"}, "other low forms": [{"static energy over that form, eV": {"r²SCAN": 0.03, "r²SCAN+rVV10": 0.03, "PBEsol": 0.03, "RPBE": 0.01}, "in r²SCAN": {"form": "The guest is on a site of C, 0.47 Å from its centre. An atom of C (2.8 Å from the guest) lies off the sites, or shares one.", "guest's nearest atoms' distances, Å": {"Mo": [2.2, 2.21, 2.22, 2.42, 2.43, 2.45], "C": [2.79]}, "guest's Bader charge, e": -1.11, "guest's Bader volume, Å³": 13.9, "quanta of the guest's vibrations, meV": [37, 54, 57], "relaxation volume, Å³": 15.1, "strain energy of the fixed cell, eV": 0.13, "atoms around the guest (x y z from it, Å)": "Mo -0.66 -1.81 1.06; Mo -0.82 0.10 -2.05; Mo -0.81 1.79 1.03; Mo 1.65 -1.52 -0.92; Mo 1.66 0.05 1.77; Mo 1.64 1.58 -0.90; C 2.79 0.05 -0.01; C 0.49 1.56 2.66; C 0.50 1.59 -2.67"}}, {"static energy over that form, eV": {"r²SCAN": 0.04, "r²SCAN+rVV10": 0.05, "PBEsol": 0.04, "RPBE": 0.02}, "in r²SCAN": {"form": "The guest is on a site of C, 0.14 Å from its centre. An atom of C (3.8 Å from the guest) lies off the sites, or shares one.", "guest's nearest atoms' distances, Å": {"Mo": [2.24, 2.25, 2.25, 2.3, 2.31, 2.32]}, "guest's Bader charge, e": -1.24, "guest's Bader volume, Å³": 14.0, "quanta of the guest's vibrations, meV": [44, 54, 56], "relaxation volume, Å³": 15.6, "strain energy of the fixed cell, eV": 0.13, "atoms around the guest (x y z from it, Å)": "Mo 1.00 -1.72 1.03; Mo 1.03 0.03 -2.00; Mo 1.15 1.64 1.03; Mo -1.35 -1.62 -0.93; Mo -1.41 0.06 1.83; Mo -1.44 1.56 -0.93; C -0.16 1.52 2.66; C -0.32 1.53 -2.66"}}]}, "at the C vacancy": {"lone vacancy's formation energy, eV": {"r²SCAN": 1.02, "r²SCAN+rVV10": 1.03, "PBEsol": 1.08, "RPBE": 0.96}, "solution energy, with the making of the vacancy, eV": {"from S₂ gas": {"static": {"r²SCAN": 1.33, "r²SCAN+rVV10": 1.19, "PBEsol": 1.02, "RPBE": 1.62}, "with zero-point energies": {"r²SCAN": 1.39, "r²SCAN+rVV10": 1.25, "PBEsol": 1.08, "RPBE": 1.67}}, "from H₂S, leaving H₂": {"static": {"r²SCAN": 2.15, "r²SCAN+rVV10": 2.01, "PBEsol": 1.99, "RPBE": 2.39}, "with zero-point energies": {"r²SCAN": 2.09, "r²SCAN+rVV10": 1.95, "PBEsol": 1.93, "RPBE": 2.33}}}, "binding energy, eV": {"static": {"r²SCAN": 2.04, "r²SCAN+rVV10": 2.04, "PBEsol": 2.04, "RPBE": 1.98}, "with zero-point energies": {"r²SCAN": 2.03, "r²SCAN+rVV10": 2.04, "PBEsol": 2.03, "RPBE": 1.98}}, "agreement": "r²SCAN, r²SCAN+rVV10, PBEsol and RPBE put the static binding energy from 1.98 to 2.04 eV, a spread of 3% of r²SCAN's value.", "log₁₀ of the vacancies per host atom that would trap half of the guests": {"100 °C": {"r²SCAN": -27.5, "r²SCAN+rVV10": -27.6, "PBEsol": -27.5, "RPBE": -26.6}, "400 °C": {"r²SCAN": -15.1, "r²SCAN+rVV10": -15.2, "PBEsol": -15.1, "RPBE": -14.6}, "800 °C": {"r²SCAN": -9.4, "r²SCAN+rVV10": -9.4, "PBEsol": -9.4, "RPBE": -9.1}}, "in r²SCAN": {"form": "The guest is on a site of C, 0.03 Å from its centre.", "guest's nearest atoms' distances, Å": {"Mo": [2.26, 2.26, 2.27, 2.27, 2.27, 2.27]}, "guest's Bader charge, e": -1.25, "guest's Bader volume, Å³": 13.8, "quanta of the guest's vibrations, meV": [46, 55, 55], "relaxation volume, Å³": 10.1, "strain energy of the fixed cell, eV": 0.06, "atoms around the guest (x y z from it, Å)": "Mo -1.18 -1.66 0.98; Mo 1.18 -1.66 -0.98; Mo -1.27 1.60 0.98; Mo 1.27 1.60 -0.98; Mo -1.28 0.08 -1.87; Mo 1.28 0.08 1.87; C -0.01 1.54 2.65; C 0.01 1.54 -2.65"}}, "at the Mo vacancy": {"lone vacancy's formation energy, eV": {"r²SCAN": 2.5, "r²SCAN+rVV10": 2.67, "PBEsol": 2.91, "RPBE": 2.43}, "solution energy, with the making of the vacancy, eV": {"from S₂ gas": {"static": {"r²SCAN": 2.03, "r²SCAN+rVV10": 1.91, "PBEsol": 1.84, "RPBE": 2.29}, "with zero-point energies": {"r²SCAN": 2.06, "r²SCAN+rVV10": 1.94, "PBEsol": 1.87, "RPBE": 2.32}}, "from H₂S, leaving H₂": {"static": {"r²SCAN": 2.85, "r²SCAN+rVV10": 2.72, "PBEsol": 2.81, "RPBE": 3.06}, "with zero-point energies": {"r²SCAN": 2.76, "r²SCAN+rVV10": 2.64, "PBEsol": 2.72, "RPBE": 2.98}}}, "binding energy, eV": {"static": {"r²SCAN": 2.83, "r²SCAN+rVV10": 2.97, "PBEsol": 3.06, "RPBE": 2.78}, "with zero-point energies": {"r²SCAN": 2.85, "r²SCAN+rVV10": 2.99, "PBEsol": 3.08, "RPBE": 2.8}}, "agreement": "r²SCAN, r²SCAN+rVV10, PBEsol and RPBE put the static binding energy from 2.78 to 3.06 eV, a spread of 10% of r²SCAN's value.", "log₁₀ of the vacancies per host atom that would trap half of the guests": {"100 °C": {"r²SCAN": -38.8, "r²SCAN+rVV10": -40.7, "PBEsol": -41.9, "RPBE": -38.0}, "400 °C": {"r²SCAN": -21.6, "r²SCAN+rVV10": -22.7, "PBEsol": -23.3, "RPBE": -21.1}, "800 °C": {"r²SCAN": -13.7, "r²SCAN+rVV10": -14.3, "PBEsol": -14.7, "RPBE": -13.3}}, "in r²SCAN": {"form": "The guest lies 0.95 Å from the nearest site, which is one of Mo. Sites with no atom of their own within 0.7 Å: Mo (0.9 Å from the guest), C (1.2 Å from the guest). An atom of C (3.1 Å from the guest) lies off the sites, or shares one.", "guest's nearest atoms' distances, Å": {"Mo": [2.39, 2.39, 2.44, 2.48], "C": [2.79, 2.81]}, "guest's Bader charge, e": -0.88, "guest's Bader volume, Å³": 16.6, "quanta of the guest's vibrations, meV": [30, 37, 38], "relaxation volume, Å³": 3.6, "strain energy of the fixed cell, eV": 0.01, "atoms around the guest (x y z from it, Å)": "Mo 0.41 -0.80 2.21; Mo 0.43 -2.32 -0.40; Mo -1.92 -0.79 -1.27; Mo -1.90 0.76 1.40; C 1.59 0.74 -2.17; C 1.61 2.26 0.48; Mo 2.74 -0.77 -1.29; C -3.00 -0.79 0.50; Mo 0.44 2.28 2.20; C -0.73 -2.27 -2.16; Mo 0.48 -0.82 -3.08; Mo 2.84 0.86 1.38; Mo -2.01 2.30 -1.28; Mo -1.93 -2.33 1.38"}}}, "notes_on_the_results": {"doubts": ["This crystal has empty places, and in the lowest interstitial at least one of its atoms has left its own site, which may take a high barrier. The values assume that such an atom stays near, though it may go off altogether and leave the guest with a vacancy. By the quicker settings, the guest in the undisturbed crystal lies about 0.4 eV higher, and would have a higher solution energy, a stronger binding to vacancies and perhaps a lower barrier, by up to that much."]}, "run_times": ["a perfect crystal, relaxed in r²SCAN in VASP, 4 runs (1 to 12 atoms): 68 to 1,461 s each on 32 vCPUs (AMD EPYC, Intel Xeon).", "a perfect crystal, relaxed in PBEsol in VASP, 3 runs (1 to 12 atoms): 40 to 819 s each on 32 vCPUs (AMD EPYC).", "a perfect crystal, relaxed in RPBE in VASP, 3 runs (1 to 12 atoms): 35 to 902 s each on 32 vCPUs (AMD EPYC, Intel Xeon).", "a perfect crystal, relaxed in r²SCAN+rVV10 in VASP, 3 runs (1 to 12 atoms): 50 to 835 s each on 32 vCPUs (AMD EPYC, Intel Xeon).", "a reference gas, relaxed in r²SCAN in VASP, with its vibrations, 3 runs (2 to 3 atoms): 197 to 384 s each on 16 vCPUs (AMD EPYC).", "a reference gas, relaxed in PBEsol in VASP, with its vibrations, 3 runs (2 to 3 atoms): 159 to 232 s each on 16 vCPUs (AMD EPYC).", "a reference gas, relaxed in RPBE in VASP, with its vibrations, 3 runs (2 to 3 atoms): 90 to 222 s each on 16 vCPUs (AMD EPYC, Intel Xeon).", "a reference gas, relaxed in r²SCAN+rVV10 in VASP, with its vibrations, 3 runs (2 to 3 atoms): 550 to 1,131 s each on 16 vCPUs (AMD EPYC, Intel Xeon).", "single points in r²SCAN and r²SCAN+rVV10 in VASP, with Bader charges by critic2, and r²SCAN's levels on the fine mesh, 13 runs (143 to 145 atoms): 6,615 to 23,745 s each on 32 vCPUs (AMD EPYC, Intel Xeon).", "a PBEsol single point in VASP, on the coarse mesh, 13 runs (143 to 145 atoms): 1,080 to 2,223 s each on 16 vCPUs (AMD EPYC, Intel Xeon).", "a RPBE single point in VASP, on the coarse mesh, 13 runs (143 to 145 atoms): 1,578 to 4,484 s each on 16 vCPUs (AMD EPYC, Intel Xeon).", "a search for forms and paths with the learned potential PET-OMat-S 1.0, which only proposes structures (145 atoms): 3,275 s on 8 vCPUs (AMD EPYC).", "a search for forms and paths with the learned potential PET-MAD-S 1.6, which only proposes structures (145 atoms): 2,280 s on 8 vCPUs (AMD EPYC).", "the choice of the next runs, with any further paths from the learned potential PET-OMat-S 1.0, 8 runs: 2 to 5 s each on 4 vCPUs (AMD EPYC, Intel Xeon).", "a r²SCAN single point in VASP, to screen a proposed structure, 82 runs (143 to 145 atoms): 958 to 3,462 s each on 16 vCPUs (AMD EPYC, Intel Xeon).", "a r²SCAN relaxation in VASP, with the guest's force constants, 11 runs (144 to 145 atoms): 2,871 to 9,078 s each on 32 vCPUs (AMD EPYC, Intel Xeon).", "a r²SCAN search for a saddle in VASP, with the guest's force constants and a descent to its ends, 5 runs (145 atoms): 6,898 to 15,467 s each on 32 vCPUs (AMD EPYC, Intel Xeon).", "a r²SCAN search for a saddle in VASP, from an elastic band, with the guest's force constants and a descent to its ends (145 atoms): 52,512 s on 32 vCPUs (AMD EPYC).", "PBEsol single points in VASP, with and without spin, 4 runs (144 to 145 atoms): 2,750 to 3,988 s each on 16 vCPUs (AMD EPYC, Intel Xeon).", "a search for single sites' forms with the learned potential PET-MAD-S 1.6, which only proposes structures, 2 runs (143 atoms): 380 to 701 s each on 4 vCPUs (AMD EPYC, Intel Xeon).", "a search for single sites' forms with the learned potential PET-OMat-S 1.0, which only proposes structures, 2 runs (143 atoms): 536 to 617 s each on 4 vCPUs (AMD EPYC).", "a r²SCAN relaxation in VASP, 2 runs (143 atoms): 2,231 to 2,242 s each on 32 vCPUs (AMD EPYC, Intel Xeon).", "a search for the guest's forms at a vacancy with the learned potential PET-OMat-S 1.0, which only proposes structures, 4 runs (144 atoms): 180 to 467 s each on 8 vCPUs (AMD EPYC, Intel Xeon).", "a search for the guest's forms at a vacancy with the learned potential PET-MAD-S 1.6, which only proposes structures, 2 runs (144 atoms): 178 to 351 s each on 8 vCPUs (AMD EPYC, Intel Xeon)."]}